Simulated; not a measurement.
{"formula": "Sr2BeSi2O7", "space_group": "P-42_1m", "property": "elastic stiffness", "method": {"name": "r²SCAN, from the stresses under strains of about 1% with the atoms relaxed, at 0 K", "program": "dft", "known_error": "In our tests of r²SCAN on semiconductors and insulators without moments, the bulk modulus was typically 6% from the measured one (167 crystals), and the shear modulus 4%, mostly too high (57)."}, "notes": ["The constants are the independent ones, in Voigt's notation, with x along a and y in the plane of a and b.", "The first three moduli are a polycrystal's, as Hill's means of Reuss's and Voigt's bounds, and they give the sound speeds and the Debye temperature. The hydrostatic bulk modulus is a single crystal's, in the limit of zero pressure. The minimum conductivity is Cahill's estimate of what vibrations alone would carry in the same solid fully disordered, at high temperature, and isn't the crystal's.", "An elastically stable crystal can still have unstable vibrations.", "The remaining notes are on the crystal's structure and ground state.", "The gap in r²SCAN is typically 20 to 30% too narrow, by our tests."], "structure": {"cell": {"a": 7.578, "c": 5.228}, "sites": [["Sr", "4e", 0.1645, 0.6645, 0.4899], ["Be", "2a", 0, 0, 0], ["Si", "4e", 0.3545, 0.8545, 0.0353], ["O", "2c", 0, 0.5, 0.8488], ["O", "4e", 0.3603, 0.8603, 0.7293], ["O", "8f", 0.0827, 0.1694, 0.8319]], "relaxed_in": "r²SCAN", "starting_structure": "a guess, made by putting other elements into another crystal's structure, and relaxing or resizing it with learned potentials"}, "values": {"bulk_modulus_GPa": 113, "shear_modulus_GPa": 63.1, "young_modulus_GPa": 160, "poisson_ratio": 0.26, "elastically_stable": true, "elastic_constants_GPa": {"C11": 199, "C12": 77.2, "C13": 66.9, "C33": 194, "C44": 55.6, "C66": 80.2}, "density_g_per_cm3": 3.9, "hydrostatic_bulk_modulus_GPa": 113, "bulk_modulus_bounds_GPa": [113, 113], "shear_modulus_bounds_GPa": [62.5, 63.7], "universal_anisotropy_index": 0.1, "bulk_over_shear_modulus": 1.79, "young_moduli_along_x_y_z_GPa": [160, 160, 161], "linear_compressibilities_along_x_y_z_per_TPa": [2.84, 2.84, 3.2], "longitudinal_sound_speed_km_per_s": 7.1, "transverse_sound_speed_km_per_s": 4.02, "mean_sound_speed_km_per_s": 4.47, "debye_temperature_K": 574, "minimum_lattice_thermal_conductivity_W_per_m_K": 1.6}, "ground_state": {"method": "r²SCAN", "program": "dft", "energy_above_hull_meV_per_atom": 2, "magnetic_order": "none"}, "run_times": {"this_property": ["r²SCAN relaxation in a fixed cell for the elastic constants, 5 runs (24 atoms, 72 k-points): from 8 s (2 steps) to 35 s (5 steps) on 16 vCPUs (Intel Xeon), summing to 1.9 min."]}}